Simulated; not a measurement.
{"formula": "Ba8Hf3Sb4O24", "space_group": "I4/mmm", "property": "Bader charges", "method": {"name": "r²SCAN, with Bader's analysis of the density", "program": "our DFT code", "known_error": "In our tests on over 100 crystals, our DFT code's and VASP's mean charges of an element differed by 0.01 e in the median, and by about 0.3 e at most, in perchlorates, where our DFT code's match a calculation with all the electrons."}, "notes": ["Sites are numbered by element in the order of the structure's list, and are given only where an element's atoms differ by 0.05 e or more.", "A Bader charge is not an oxidation state: in a salt it's usually smaller, and in an alloy it also counts how the atoms share the space.", "Our own script averages the atoms' charges, and gives any maximum of the density on a bond between two like atoms of a non-metal or metalloid to those atoms.", "The values leave out spin–orbit coupling.", "The remaining notes are on the crystal's structure and ground state.", "The gap in r²SCAN is typically 20 to 30% too narrow, by our tests."], "values": {"mean_charges_e": {"Ba": 1.59, "Hf": 2.7, "Sb": 3.01, "O": -1.37}, "charges_of_unlike_sites_e": {"Sb1": 2.99, "Sb2": 3.04, "O1": -1.37, "O2": -1.32, "O3": -1.4, "O4": -1.4, "O5": -1.31, "O6": -1.39}, "mean_basin_volumes_Å3": {"Ba": 21.9, "Hf": 9.9, "Sb": 8.9, "O": 13.6}}, "structure": {"cell": {"a": 8.256, "c": 16.635}, "sites": [["Ba", "16m", 0.2336, 0.2336, 0.3816], ["Hf", "2a", 0, 0, 0], ["Hf", "4d", 0, 0.5, 0.25], ["Sb", "4c", 0, 0.5, 0], ["Sb", "4e", 0, 0, 0.2424], ["O", "4e", 0, 0, 0.1247], ["O", "4e", 0, 0, 0.3575], ["O", "8g", 0, 0.5, 0.1243], ["O", "8i", 0.2518, 0, 0], ["O", "8j", 0.2298, 0.5, 0], ["O", "16n", 0, 0.2468, 0.2436]], "relaxed_in": "r²SCAN", "starting_structure": "a guess, made by putting other elements into another crystal's structure, and relaxing or resizing it with learned potentials"}, "ground_state": {"method": "r²SCAN", "program": "our DFT code", "energy_above_hull_meV_per_atom": 0, "magnetic_order": "none"}, "run_times": {"this_property": ["Our DFT code, r²SCAN single point with Bader charges (39 atoms, 75 k-points): 15 s on 16 vCPUs (AMD EPYC)."]}}